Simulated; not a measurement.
{"material": "Pna2₁ MgGeN₂(010) on Pcca BiGaO₃(001)", "family": "junctions of semiconductors and insulators", "design": {"substrate": "BiGaO3", "film": "MgGeN2", "fit": 1}, "method": "One abrupt interface between two stoichiometric slabs in vacuum, at 0 K, with the film strained to the substrate. Indices are on the axes of each space group's standard setting. Each crystal was relaxed beforehand in r²SCAN+rVV10 in VASP. The learned potential PET-MAD ranked its faces and endings, and with D3 chose the arrangement, and but for magnetic metals and some other magnets set the film's thinning and inner displacements and each slab's far face, which DFT holds as they are. r²SCAN+rVV10 in our DFT code (PAW, 480 eV, dipole correction) relaxed up to 6 Å on each side of the interface, and the same atoms of each slab alone, for up to three pairs of endings. The values are those of the pair with the highest work of separation less the cost of its two cuts, which is the potential's less what the bare slabs gain in DFT. Band edges are those of the unstrained bulk crystals in HSE06, plus any spin–orbit shift from r²SCAN in VASP, lined up by the atoms' potentials in each slab's middle, and followed to the interface along any field there.", "check_against_measurements": {"summary": "The valence offsets were compared with published measurements on 103 pairs, whatever face was measured, and the conduction offsets on 40, many of them derived from measured gaps. They were 0.91 and 0.93 eV off (root mean square). Half of the valence offsets were within 0.38 eV, but 19 missed by over 1 eV, and the worst by 3.9 eV. Sorted afterwards, those with a face that is said to be made neutral by a partly filled plane, or with a warning of a field, did no better than predicting no change, and those with a gap of over 6 eV were about 1.2 eV off. The work and the dipole are unchecked. About a fifth of the library was added after this comparison: most of its magnets, ordered alloys and semimetals, every crystal of over 24 atoms, and those with Pr, Nd or a noble gas.", "properties": {"valence offset": {"bar": "missed, with a mean error in a change of 0.92 eV, against a bar of 0.35 and 1.76 for predicting no change", "least_change_taken_as_resolved": "0.95 eV"}, "conduction offset": {"bar": "missed, with a mean error in a change of 0.70 eV, against a bar of 0.35 and 1.42 for predicting no change", "least_change_taken_as_resolved": "0.95 eV"}}}, "warnings": ["Nothing tests how far the two crystals would react in time, or whether this interface could be grown. Other faces, endings or oxygen contents can give very different values."], "caution": "Some of these results are doubtful; see the notes after them.", "substrate": {"formula": "BiGaO3", "space_group": "Pcca", "lattice_lengths_A": [5.413, 5.143, 9.878], "face": "(001)", "cells_in_the_ending": 1, "outer_planes_before_relaxing": "O, BiGa at 1.2 Å, O₂ at 2.0 Å, O₂ at 3.0 Å (the cut goes through a plane of O₂, and leaves it partly filled, with O)", "on_the_relaxed_bare_face": "each element's outermost atom lies at a depth of 0.0 Å for O, 1.0 Å for Bi and 1.3 Å for Ga", "hse06_gap_eV": 2.94, "r2scan_rvv10_gap_without_spin_orbit_coupling_eV": 2.34, "spin_orbit_coupling_included": true, "bare_ionisation_energy_eV": 7.15, "bare_electron_affinity_eV": 4.21}, "film": {"formula": "MgGeN2", "space_group": "Pna2_1", "lattice_lengths_A": [5.491, 6.593, 5.162], "face": "(010)", "cells_in_the_ending": 1, "outer_planes_before_relaxing": "MgGeN₂, MgGeN₂ at 1.8 Å", "on_the_relaxed_bare_face": "each element's outermost atom lies at a depth of 0.0 Å for N, 0.2 Å for Mg and 0.4 Å for Ge", "note": "The lattice lengths are the unstrained crystal's, and the bare levels the strained film's.", "hse06_gap_eV": 4.17, "r2scan_rvv10_gap_without_spin_orbit_coupling_eV": 3.33, "spin_orbit_coupling_included": true, "bare_ionisation_energy_eV": 6.51, "bare_electron_affinity_eV": 2.35}, "fit": "1 cell of MgGeN₂(010) on 1 of BiGaO₃(001), with [001] along [010], in 27.8 Å² and 88 atoms; the film is strained by −0.4% and −1.4% in the plane and +0.8% along its normal", "values": {"valence_offset_eV": 0.0, "conduction_offset_eV": 1.23, "work_of_separation_J_per_m2": 2.11, "shortest_distance_across_A": 1.84, "interface_dipole_eV": -0.63, "alignment": "between types I and II, as the two valence edges are nearly level"}, "standard_errors": {}, "definitions": {"valence_offset_eV": "The film's valence edge less the substrate's.", "conduction_offset_eV": "The film's conduction edge less the substrate's.", "work_of_separation_J_per_m2": "The energy to part the interface into two relaxed slabs, with the film still strained.", "shortest_distance_across_A": "The shortest distance between an atom of the substrate and one of the film.", "interface_dipole_eV": "How far joining raises the film's levels against the substrate's, from where a common vacuum level puts them."}, "search": ["the learned potential PET-MAD, with D3's dispersion, relaxed 64 placings of 2 pairs of endings, and has a work of separation of 2.13 J/m² for this one", "BiGaO₃ ends, before relaxing and in one cell of its face, in O, BiGa at 1.2 Å, O₂ at 2.0 Å, O₂ at 3.0 Å (the cut goes through a plane of O₂, and leaves it partly filled, with O)", "MgGeN₂ ends, before relaxing and in one cell of its face, in MgGeN₂, MgGeN₂ at 1.8 Å"], "other_endings": ["in the same DFT with MgGeN₂ ending in another arrangement of the same planes, which ranks 0.19 J/m² behind: valence offset −0.24 eV, conduction offset +0.99 eV, dipole −0.90 eV and work of separation 2.01 J/m², with a bare ionisation energy of 6.48 eV for MgGeN₂ and Ge–O nearest across (its joined cell's furthest atom, of O, moved 1.14 Å)"], "bonding": "shortest distance across 1.84 Å (Ge–O, the film's atom first); contacts within 1.17 times their covalent radii and 0.7 Å of both atoms' shortest: Ge–O 3.6 per nm² at 1.84 Å, N–Ga 3.6 per nm² at 1.90 Å, Mg–O 3.6 per nm² at 2.13 Å", "structure": {"cell_A": [[5.143, 0.0, 0.0], [0.0, 5.413, 0.0], [0.0, 0.0, 53.76]], "symbols": "O Ga Bi O O O O Bi Ga O O Ga Bi O O O O Bi Ga O O Ga Bi O O O O Bi Ga O O Ga Bi O O O O Bi Ga O N Ge Mg N N Mg Ge N N Ge Mg N N Mg Ge N N Ge Mg N N Mg Ge N N Ge Mg N N Mg Ge N N Ge Mg N N Mg Ge N N Ge Mg N N Mg Ge N", "substrate_atoms": 40, "positions_from_the_learned_potential_A": [[3.4, 3.03, 7.35], [2.71, 2.04, 8.69], [4.87, 4.15, 8.36], [0.92, 2.18, 9.01], [3.63, 0.54, 9.28], [3.62, 3.26, 9.97], [0.88, 4.85, 10.47], [5.06, 1.34, 10.78], [2.45, 4.16, 11.12], [1.88, 2.68, 12.13], [3.31, 5.4, 12.19], [2.57, 1.35, 13.24], [0.0, 4.06, 13.51], [1.19, 0.51, 14.13], [3.96, 2.19, 14.13], [3.96, 4.9, 15.14], [1.19, 3.22, 15.14], [0.0, 1.35, 15.76], [2.57, 4.06, 16.03], [3.29, 2.71, 17.1], [1.85, 0.0, 17.1], [2.57, 1.35, 18.18], [0.0, 4.06, 18.45], [1.19, 2.19, 19.07], [3.96, 0.51, 19.07], [3.96, 3.22, 20.08], [1.19, 4.9, 20.08], [0.0, 1.35, 20.7], [2.57, 4.06, 20.96], [1.86, 2.85, 22.23], [3.29, 0.11, 21.88], [2.74, 1.39, 23.12], [0.36, 3.93, 23.57], [1.6, 0.37, 24.15], [4.35, 1.99, 23.75], [4.52, 4.36, 26.02], [1.69, 3.14, 25.02], [0.3, 1.29, 25.72], [2.66, 4.25, 26.24], [2.23, 0.66, 26.69], [2.16, 0.84, 46.41], [2.77, 4.69, 45.97], [0.15, 0.85, 46.25], [4.52, 4.37, 46.12], [1.95, 3.69, 44.7], [2.66, 1.8, 44.65], [0.1, 3.62, 44.6], [4.75, 1.85, 44.49], [4.73, 4.56, 43.07], [0.12, 0.93, 42.95], [2.64, 4.48, 42.9], [1.97, 1.01, 42.83], [4.54, 1.64, 41.4], [0.08, 3.58, 41.3], [2.69, 1.71, 41.28], [2.16, 3.49, 41.16], [2.16, 0.78, 39.75], [2.69, 4.42, 39.63], [0.08, 0.88, 39.61], [4.55, 4.34, 39.5], [1.97, 3.71, 38.08], [2.65, 1.77, 37.97], [0.12, 3.64, 37.95], [4.73, 1.86, 37.83], [4.73, 4.56, 36.42], [0.12, 0.93, 36.3], [2.65, 4.47, 36.29], [1.97, 1.01, 36.18], [4.54, 1.64, 34.75], [0.08, 3.58, 34.65], [2.69, 1.71, 34.63], [2.16, 3.49, 34.51], [2.16, 0.78, 33.1], [2.69, 4.42, 32.98], [0.08, 0.88, 32.96], [4.54, 4.35, 32.84], [1.97, 3.7, 31.44], [2.66, 1.76, 31.35], [0.12, 3.64, 31.3], [4.74, 1.86, 31.2], [4.74, 4.57, 29.76], [0.13, 0.94, 29.68], [2.64, 4.44, 29.64], [1.98, 0.96, 29.59], [4.56, 1.7, 28.16], [0.06, 3.68, 27.91], [2.73, 1.72, 28.11], [2.14, 3.42, 27.87]], "relaxed_positions_A": [[3.4, 3.03, 7.35], [2.71, 2.04, 8.69], [4.87, 4.15, 8.36], [0.92, 2.18, 9.01], [3.63, 0.54, 9.28], [3.62, 3.26, 9.97], [0.88, 4.85, 10.47], [5.06, 1.34, 10.78], [2.45, 4.16, 11.12], [1.88, 2.68, 12.13], [3.31, 5.4, 12.19], [2.57, 1.35, 13.24], [0.0, 4.06, 13.51], [1.19, 0.51, 14.13], [3.96, 2.19, 14.13], [3.96, 4.9, 15.14], [1.19, 3.22, 15.14], [0.0, 1.35, 15.76], [2.57, 4.06, 16.03], [3.29, 2.71, 17.1], [1.85, 0.0, 17.1], [2.57, 1.35, 18.18], [0.0, 4.06, 18.45], [1.19, 2.19, 19.07], [3.96, 0.51, 19.07], [3.96, 3.22, 20.08], [1.19, 4.9, 20.08], [0.0, 1.35, 20.7], [2.57, 4.06, 20.96], [1.86, 2.84, 22.22], [3.29, 0.11, 21.88], [2.74, 1.39, 23.11], [0.35, 3.94, 23.57], [1.62, 0.36, 24.15], [4.36, 2.0, 23.72], [4.51, 4.36, 26.01], [1.69, 3.13, 25.01], [0.3, 1.29, 25.7], [2.66, 4.25, 26.23], [2.22, 0.66, 26.69], [2.15, 0.85, 46.42], [2.77, 4.7, 45.98], [0.15, 0.85, 46.26], [4.52, 4.37, 46.13], [1.95, 3.69, 44.71], [2.66, 1.8, 44.66], [0.09, 3.63, 44.61], [4.74, 1.85, 44.5], [4.73, 4.56, 43.07], [0.12, 0.93, 42.96], [2.64, 4.48, 42.9], [1.97, 1.01, 42.84], [4.54, 1.64, 41.41], [0.07, 3.59, 41.3], [2.69, 1.72, 41.29], [2.16, 3.49, 41.17], [2.16, 0.79, 39.76], [2.69, 4.42, 39.63], [0.07, 0.88, 39.62], [4.54, 4.35, 39.51], [1.97, 3.72, 38.09], [2.64, 1.77, 37.98], [0.11, 3.64, 37.96], [4.73, 1.86, 37.84], [4.73, 4.57, 36.43], [0.11, 0.93, 36.31], [2.64, 4.48, 36.29], [1.97, 1.01, 36.19], [4.54, 1.64, 34.76], [0.07, 3.59, 34.66], [2.69, 1.72, 34.64], [2.16, 3.49, 34.52], [2.16, 0.79, 33.11], [2.69, 4.42, 32.99], [0.07, 0.88, 32.97], [4.54, 4.35, 32.85], [1.97, 3.7, 31.44], [2.65, 1.76, 31.35], [0.12, 3.64, 31.3], [4.73, 1.86, 31.2], [4.74, 4.57, 29.75], [0.13, 0.94, 29.67], [2.64, 4.44, 29.63], [1.98, 0.97, 29.59], [4.56, 1.7, 28.14], [0.05, 3.68, 27.91], [2.73, 1.72, 28.11], [2.14, 3.43, 27.86]], "largest_force_eV_per_A": 0.051}, "notes_on_the_results": {"warnings": ["BiGaO₃'s bare levels, and so the dipole, are those of its partly filled plane, and may be far from a real surface's. So may the line-up, where the crystals hardly bond.", "The joined cell has rearranged, moving an atom of O in BiGaO₃ by 1.3 Å, and another search could end elsewhere."]}, "run_times": ["structure search with the learned potential PET-MAD and D3 (88 atoms): 246 s on 16 vCPUs (Intel Xeon).", "r²SCAN+rVV10 potentials and edges of a bulk crystal in our DFT code, 2 runs (16 to 20 atoms): 7 to 9 s each on 16 vCPUs (AMD EPYC).", "HSE06 band edges of a bulk crystal in our DFT code (20 atoms): 26 s on 60 vCPUs (AMD EPYC).", "HSE06 band edges of a bulk crystal in our DFT code (16 atoms): 14 s on 16 vCPUs (AMD EPYC).", "r²SCAN+rVV10 relaxation of a slab in our DFT code, 5 runs (40 to 88 atoms): 38 to 136 s each on 16 vCPUs (AMD EPYC, Intel Xeon).", "r²SCAN+rVV10 single point of a slab in our DFT code, 5 runs (40 to 88 atoms): 20 to 107 s each on 16 vCPUs (AMD EPYC, Intel Xeon)."]}